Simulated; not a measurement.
{"film": "amorphous InGaZnO₄ of low density (5.53 g/cm³)", "defect": "an oxygen vacancy", "series": "Oxygen vacancies in amorphous InGaZnO₄ of low density (5.53 g/cm³), from site to site", "method": "Plane-wave PAW DFT in our DFT code, at the one k-point (¼, ¼, ¼) and at the film's own fixed lattice. r²SCAN found the structures, with the middle of a smooth cutoff at 330 eV in the searches and then at 540 eV. HSE06, DD-PBE0 and HISS are single points at those structures, at 510 eV. DD-PBE0 has 1/ε∞ = 0.292 of exact exchange, by the film's calculated ε∞, and HISS is a double range-separated hybrid. An even number of electrons was relaxed without spin, and then tested for a lower magnetic state in r²SCAN, but in the hybrids only at saddles with a narrow gap. \"HSE06, relaxed\" is no single point, but has each structure converged again in HSE06. At each charge DFT relaxed starting structures about the site, and for a full shell that stayed there a learned potential proposed more. The lowest form at the site was taken, which needn't be the lowest in the cell. Where hops were searched, it then settled, step by step, into any lower minimum that it reaches with its electrons kept, either over less than 0.2 eV or, if that minimum is no hop away, by a way no higher than its lowest hop. Values are for the settled form unless they say otherwise. A vacancy lies at that O site of the perfect film which is left over when all O are matched to those by the least movement, so it can move while trapped electrons stay on some of the same metals. An ionised one often settles at another site, and its main level then includes that move. Annealing, which wasn't done, would let an ionised one find lower sites and the glass close up further about it, and so raise its levels. A hop moves an O or H by over 1.5 Å to another site, or changes what an H is bonded to. It keeps any trapped electrons at every minimum and saddle on its way, and in r²SCAN has a barrier back of at least 0.15 eV. Its barrier is r²SCAN's highest saddle over the start, with no zero-point energy or correction for images. Where it has several, those within 0.1 eV of that one were tested too, and some lower ones, as where its prefactor is large. Its rate adds the waiting time over any of them that lengthens the wait by a quarter or more in some method. An untested one may still be the slowest. A rate is along that one way, and counts no time in any minimum but the start. A hop's end may fall further. A single hop may be undone, so these aren't the activation energies of diffusion. Climbing-image nudged elastic bands (NEBs) ran towards the likeliest neighbouring minima. A saddle was sought at each hump, and any that converged was relaxed down both sides, until saddles, or NEBs with no hump, joined the two ends, or a few rounds had run. The lowest hops found are given, with each sort of end in turn. Rates are from harmonic transition-state theory with quantum modes and no thermal expansion, times Skodje and Truhlar's tunnelling factor for a parabolic barrier. A prefactor is one saddle's rate divided by exp(−barrier/kT), so it includes the zero-point energy, which the barrier leaves out. Every method's rate has r²SCAN's prefactor, in which any other mode within 15 cm⁻¹ of zero counts as 15. The modes are the whole cell's, at the lower cutoff. Structures and charges are r²SCAN's. In, Ga and Zn count as bonded to O within 2.65, 2.35 and 2.5 Å, and to H within 2.45, 2.2 and 2.25. A bond to O is broken or made if it passes that by 0.15 Å on both sides. Coordinates are in Å from the O, the vacant site, the H or the middle of two H.", "film's_making": "The film is modelled by 8 cubic, periodic and stoichiometric cells of 168 atoms, with no surface and no hydrogen of their own. A learned potential cooled each from a melt, at 10 K/ps from 1,900 to 700 K, in a swollen box that it then released, which left it less dense, with wider voids. r²SCAN relaxed the cells to zero pressure, though a cube keeps a shear stress of about 1 GPa, and aged them: it put a vacancy (neutral, and +2) or a proton at each O, or a hydride beside each metal atom, relaxed, undid that and relaxed again, and kept any form that was over 0.04 eV lower with no O–O or metal–metal bond. A wider search can still find lower ones. A sputtered or ALD film isn't made so, and its structure may differ.", "known_errors": "At 34 sites r²SCAN's search was repeated with twice the effort and another seed. Of their 50 lowest barriers, 37 stayed within 0.05 eV. The rest moved by a median of 24%, and three several-fold, mostly as the defect began in another form. At the full cutoff and with opposite finite differences, 12 hops' r²SCAN prefactors moved by 0.08 of a decade (root mean square; 20%), but the harmonic approximation itself wasn't tested. Converged again in cells eight times as large, in r²SCAN at the lower cutoff, 61 barriers moved by 0.10 eV (root mean square; 12% of their mean), and most where the defect rearranges the film widely. Nine more had saddles whose filled level lay over r²SCAN's conduction edge or within 0.3 eV of it, and at least four of those ionised. Even with their electrons kept at the defect, the nine fell by 25% on average (17% in HSE06 at those structures), and two by over 75%. At the same structures, 31 r²SCAN barriers differed in VASP by 0.05 eV (root mean square; 6%). Against the RPA at the same structures, 36 barriers of defects with H were on average 12% lower in r²SCAN, and 7 to 8% in HSE06 and DD-PBE0, while HISS's scattered by 12%. For 24 of bare vacancies, the root mean square difference was 5% in HSE06 and DD-PBE0, 10% in r²SCAN and 14% in HISS. ", "lab_check": "We found no measured barrier or rate that is known to be this defect's, so these values are unchecked. Models of films' anneals and transistors' drift that were built on like calculations have missed their tests against measurements.", "cell": {"atoms": "In24 Ga24 Zn24 O96", "side_Å": 13.09, "film's_density_g/cm³": 5.53}, "site": "cell 5, site 166 (GaZn3), an O that was chosen at random, apart from its cell's others", "charges": [{"charge": "+2", "start": {"vacant_O_site_in_the_perfect_film": {"its_metals_(and_how_many_O_each_has)": "Ga at 1.91 Å (5 O), Zn at 2.01 Å (4 O), Zn at 2.03 Å (4 O), Zn at 2.19 Å (5 O)", "Bader_charge_e": -1.29, "electron's_potential_energy_over_the_mean_at_O_eV": -0.23}}, "search": "13 relaxations at neighbouring places, 21 NEBs and 21 saddles", "hops": [{"hop": "the vacancy moves", "saddles_on_the_way": 2, "film's_change": {"furthest_move": "Zn by 2.56 Å", "move_over_0.5_Å": "1 Zn and 1 O", "bonds_broken": "1 In–O and 4 Zn–O", "bonds_made": "2 Zn–O"}, "saddle": {"its_unstable_mode_moves_most": "O", "moving_O's_metals": "Ga at 1.87 Å (4 O), Zn at 2.01 Å (3 O), Zn at 2.19 Å (4 O), In at 2.49 Å (5 O)", "atoms_within_3.5_Å_of_the_moving_O_xyz": "O 0.00 0.00 0.00; Ga 1.84 0.26 0.21; Zn -1.83 -0.43 -0.70; Zn -0.13 2.07 -0.68; O 1.28 1.87 1.00; In -0.43 1.29 2.08; O -1.84 1.37 -1.36; Zn -1.51 -1.72 1.94; O 2.79 -1.11 0.95; O -2.67 -1.61 0.48; O -2.16 2.32 1.35; O -1.82 -0.01 2.92", "imaginary_wavenumber_cm⁻¹": 102}, "end": {"metals_about_the_emptied_site": "InGaZn2"}, "end_over_the_start_eV": {"r²SCAN": 0.26, "HSE06": 0.19, "DD-PBE0": 0.23, "HISS": 0.28, "HSE06, relaxed": 0.18}, "barrier_eV": {"r²SCAN": 0.61, "HSE06": 0.61, "DD-PBE0": 0.65, "HISS": 0.73, "HSE06, relaxed": 0.61}, "barrier's_range_across_methods": {"eV": 0.12, "percent_of_their_mean": 18}, "zero-point_change_eV": -0.05, "other_saddles_that_slow_it": [{"over_r²SCAN's_highest_eV": {"r²SCAN": -0.21, "HSE06": -0.21, "DD-PBE0": -0.23, "HISS": -0.27}, "imaginary_wavenumber_cm⁻¹": 66, "zero-point_change_eV": -0.03, "prefactor_THz": {"100 °C": 11.0, "250 °C": 10.0, "400 °C": 10.0}}], "rates": {"100 °C": {"prefactor_THz": 240.0, "log10_of_the_rate_per_second": {"r²SCAN": 6.1, "HSE06": 6.1, "DD-PBE0": 5.6, "HISS": 4.6, "HSE06, relaxed": 6.1}, "range_in_decades": 1.6}, "250 °C": {"prefactor_THz": 220.0, "log10_of_the_rate_per_second": {"r²SCAN": 8.4, "HSE06": 8.3, "DD-PBE0": 8.0, "HISS": 7.3, "HSE06, relaxed": 8.4}, "range_in_decades": 1.1}, "400 °C": {"prefactor_THz": 210.0, "log10_of_the_rate_per_second": {"r²SCAN": 9.6, "HSE06": 9.5, "DD-PBE0": 9.3, "HISS": 8.8, "HSE06, relaxed": 9.5}, "range_in_decades": 0.8}}, "notes": ["Its rates count the other saddle given too, while the barrier and the prefactor beside them are those of r²SCAN's highest alone. A height over it is from single points at both saddles, as the search left them, with spin tested only at a narrow gap. Relaxed HSE06 takes HSE06's."]}, {"hop": "the vacancy moves", "saddles_on_the_way": 2, "film's_change": {"furthest_move": "O by 2.81 Å", "move_over_0.5_Å": "3 O, 4 Zn and 1 In", "bonds_broken": "3 In–O, 1 Ga–O and 4 Zn–O", "bonds_made": "1 In–O, 1 Ga–O and 3 Zn–O"}, "saddle": {"its_unstable_mode_moves_most": "O", "moving_O's_metals": "Zn at 1.89 Å (4 O), Zn at 1.96 Å (4 O), Zn at 2.19 Å (5 O)", "atoms_within_3.5_Å_of_the_moving_O_xyz": "O 0.00 0.00 0.00; Zn 1.25 1.35 -0.46; Zn 0.31 -1.92 0.24; Zn -1.19 -0.18 -1.83; O -1.01 -2.16 -1.31; O -2.17 1.45 -1.24; Zn -0.51 1.95 2.22; O -2.19 1.04 1.90; O 2.69 0.42 -1.52; O 2.04 -2.46 -0.59; Ga -3.10 1.07 0.23; O 0.26 2.99 -1.37; Ga 2.50 -1.39 -1.93; Zn -2.21 -0.72 2.60", "imaginary_wavenumber_cm⁻¹": 78}, "end": {"metals_about_the_emptied_site": "GaZn3"}, "end_over_the_start_eV": {"r²SCAN": -1.01, "HSE06": -1.08, "DD-PBE0": -1.06, "HISS": -1.04, "HSE06, relaxed": -1.08}, "barrier_eV": {"r²SCAN": 0.62, "HSE06": 0.71, "DD-PBE0": 0.8, "HISS": 0.96, "HSE06, relaxed": 0.69}, "barrier's_range_across_methods": {"eV": 0.34, "percent_of_their_mean": 45}, "zero-point_change_eV": -0.11, "other_saddles_that_slow_it": [{"over_r²SCAN's_highest_eV": {"r²SCAN": -0.22, "HSE06": -0.3, "DD-PBE0": -0.38, "HISS": -0.5}, "imaginary_wavenumber_cm⁻¹": 66, "zero-point_change_eV": -0.03, "prefactor_THz": {"100 °C": 11.0, "250 °C": 10.0, "400 °C": 10.0}}], "rates": {"100 °C": {"prefactor_THz": 3200.0, "log10_of_the_rate_per_second": {"r²SCAN": 7.0, "HSE06": 5.9, "DD-PBE0": 4.7, "HISS": 2.5, "HSE06, relaxed": 6.1}, "range_in_decades": 4.5}, "250 °C": {"prefactor_THz": 2300.0, "log10_of_the_rate_per_second": {"r²SCAN": 9.0, "HSE06": 8.4, "DD-PBE0": 7.6, "HISS": 6.1, "HSE06, relaxed": 8.6}, "range_in_decades": 2.9}, "400 °C": {"prefactor_THz": 2000.0, "log10_of_the_rate_per_second": {"r²SCAN": 9.9, "HSE06": 9.7, "DD-PBE0": 9.2, "HISS": 8.1, "HSE06, relaxed": 9.8}, "range_in_decades": 1.9}}, "notes": ["Its prefactor is unusually large, as the modes are much softer at the saddle. The harmonic rate may be too high.", "Its rates count the other saddle given too, while the barrier and the prefactor beside them are those of r²SCAN's highest alone. A height over it is from single points at both saddles, as the search left them, with spin tested only at a narrow gap. Relaxed HSE06 takes HSE06's."]}, {"hop": "the vacancy moves", "saddles_on_the_way": 3, "at_the_highest": "a rearrangement on the way", "film's_change": {"furthest_move": "O by 3.17 Å", "move_over_0.5_Å": "3 O and 5 Zn", "bonds_broken": "1 In–O and 5 Zn–O", "bonds_made": "1 Ga–O and 4 Zn–O"}, "saddle": {"its_unstable_mode_moves_most": "O", "moving_O's_metals": "Zn at 1.92 Å (4 O), Zn at 2.00 Å (4 O), In at 2.63 Å (5 O)", "atoms_within_3.5_Å_of_the_moving_O_xyz": "O 0.00 0.00 0.00; Zn -0.52 0.56 -1.76; Zn 1.82 -0.38 -0.73; Ga 0.29 2.08 1.36; In -0.11 -2.62 0.21; O 1.25 -0.11 -2.54; O -1.50 1.75 1.94; O 1.49 1.15 2.38; O 1.74 -2.49 -0.93; O 3.36 0.11 0.22", "imaginary_wavenumber_cm⁻¹": 210}, "end": {"metals_about_the_emptied_site": "InZn2"}, "end_over_the_start_eV": {"r²SCAN": -0.42, "HSE06": -0.46, "DD-PBE0": -0.43, "HISS": -0.39, "HSE06, relaxed": -0.47}, "barrier_eV": {"r²SCAN": 1.04, "HSE06": 1.24, "DD-PBE0": 1.37, "HISS": 1.64, "HSE06, relaxed": 1.23}, "barrier's_range_across_methods": {"eV": 0.6, "percent_of_their_mean": 46}, "zero-point_change_eV": -0.14, "rates": {"100 °C": {"prefactor_THz": 6700.0, "log10_of_the_rate_per_second": {"r²SCAN": 1.8, "HSE06": -0.9, "DD-PBE0": -2.7, "HISS": -6.3, "HSE06, relaxed": -0.8}, "range_in_decades": 8.1}, "250 °C": {"prefactor_THz": 4000.0, "log10_of_the_rate_per_second": {"r²SCAN": 5.6, "HSE06": 3.7, "DD-PBE0": 2.4, "HISS": -0.2, "HSE06, relaxed": 3.8}, "range_in_decades": 5.8}, "400 °C": {"prefactor_THz": 3300.0, "log10_of_the_rate_per_second": {"r²SCAN": 7.7, "HSE06": 6.3, "DD-PBE0": 5.3, "HISS": 3.2, "HSE06, relaxed": 6.3}, "range_in_decades": 4.5}}, "notes": ["Its prefactor is unusually large, as the modes are much softer at the saddle. The harmonic rate may be too high, or another of its saddles may limit it."]}]}, {"charge": "0", "start": {"vacant_O_site_in_the_perfect_film": {"its_metals_(and_how_many_O_each_has)": "Ga at 1.91 Å (5 O), Zn at 2.01 Å (4 O), Zn at 2.03 Å (4 O), Zn at 2.19 Å (5 O)", "Bader_charge_e": -1.29, "electron's_potential_energy_over_the_mean_at_O_eV": -0.23}, "trapped_electrons": {"of_the_highest_filled_level": "Zn with 2 O has 22% (and gains 0.63 e), Ga with 4 O has 15% (and gains 0.44 e), Zn with 4 O has 7% (and gains 0.14 e)", "closest_of_those_metals": "Zn–Ga at 2.50 Å, against 2.71 in the perfect film"}}, "search": "14 relaxations at neighbouring places, 14 NEBs and 24 saddles", "ionising": "It can give electrons to the conduction band. In r²SCAN the lowest such way found has its top 0.26 eV over the start. That is only an upper bound, and has no rate, since the band lies well over its true edge at this k-point.", "hops": "None with a converged saddle and its electrons trapped all the way was found within about 3.5 eV, which doesn't show that there is none."}], "note_on_the_runs": "A run of rough relaxations has up to four, with the time of all and the steps of the longest.", "run_times": ["rough r²SCAN relaxations of a search, in our DFT code, 8 runs (167 atoms): 146 to 563 s each on 8 vCPUs (AMD EPYC).", "rough r²SCAN bands, with their saddles and descents, in our DFT code, 35 runs (167 atoms): 127 to 1,802 s each on 8 vCPUs (AMD EPYC, Intel Xeon).", "r²SCAN saddle search and single point, in our DFT code, 4 runs (167 atoms): 333 to 591 s each on 8 vCPUs (AMD EPYC, Intel Xeon).", "single points in HSE06, DD-PBE0, HISS, with the search for lower states, in our DFT code, 6 runs (167 atoms): 39 to 56 s each on one H200.", "HSE06 saddle search and single point, in our DFT code, 2 runs (167 atoms): 32 to 35 s each on one H200.", "r²SCAN relaxation and single point, in our DFT code, 3 runs (167 atoms): 212 to 283 s each on 8 vCPUs (AMD EPYC).", "HSE06 relaxation and single point, in our DFT code, 3 runs (167 atoms): 21 to 42 s each on one H200.", "the whole cell's rough r²SCAN force constants, by finite differences, in our DFT code, 4 runs (167 atoms): 162 to 202 s each on one H200.", "HSE06 saddle search and single point, in our DFT code (167 atoms): 30 s on one H100.", "the whole cell's rough r²SCAN force constants, by finite differences, in our DFT code (167 atoms): 172 s on one H100.", "single points in r²SCAN, HSE06, DD-PBE0, HISS, with the search for lower states, in our DFT code, 3 runs (167 atoms): 41 to 47 s each on one H100."]}